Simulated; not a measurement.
{"title": "Ru dissolved in V₂AlC", "series": ["Guests in V₂AlC, between the sites", "Guests in V₂AlC, on the Al site", "Guests in V₂AlC, on the C site", "Guests in V₂AlC, on the V site", "Ru in conducting carbides, between the sites", "Ru in conducting carbides, on a metal's site", "Ru in conducting carbides, on a non-metal's site"], "method": "Plane-wave PAW DFT in our DFT code, in a neutral periodic cell of the ideal crystal, of fixed size, at 0 K, with no zero-point energy or spin–orbit coupling. The learned potential PET-OMat-S 1.0 proposed starting structures, and gives none of the values. r²SCAN relaxed them with quicker settings: a 2×2×2 k-mesh, a smearing of 0.2 eV, coarser grids, larger cores for a host's late metals, and plane waves that fade out around 390 eV. r²SCAN's energies are single points at those structures, on a 6×6×5 mesh (interpolated from a coarser one) with that cutoff at 450 eV and a search for lower electronic and magnetic states, and are extrapolated from a smearing of 0.1 eV to none. PBEsol, RPBE and optB86b-vdW gave single points on the coarse mesh, with spin only where r²SCAN has moments and with those structures stretched to each one's own lattice, and take r²SCAN's correction for the mesh.", "definitions": "A solution energy is that of putting one guest atom in the crystal, and is positive where that costs energy. The guest comes from hexagonal close-packed Ru. A removed host atom joins its own pure element (body-centred cubic V; face-centred cubic Al; diamond), so energies for different sites aren't for one equilibrium. A relaxation volume is by how much the defect would swell the crystal at a fixed shape (which the bulk modulus also assumes), from the cell's pressure. The strain energy is roughly what that swelling would take off the solution energy, and hasn't been taken off.", "known_errors": "These solution energies haven't been checked against measurements. In tests, a final mesh 1.6 times as dense moved 9 solution energies by 0.03 eV on average (0.9% of their size, and 0.06 eV at most). Cells of twice the size moved 15 solution energies by 0.05 eV on average (1.4% of their size, and 0.19 eV at most). VASP in our DFT code's place moved 9 solution energies by 0.01 eV on average (0.3% of their size, and 0.03 eV at most).", "host": {"name": "V₂AlC", "structure": "layered MAX phase", "space_group": "P6_3/mmc (194)", "r²SCAN lattice constants, Å": [2.886, 2.886, 13.119], "r²SCAN bulk modulus, GPa": 185, "supercell": "128 sites, at least 11.54 Å from their images", "formation energy, eV per atom": {"r²SCAN": -0.62, "PBEsol": -0.58, "RPBE": -0.56, "optB86b-vdW": -0.57}}, "sites": {"on the V site": {"solution energy, eV": {"against pure V": {"r²SCAN": 1.17, "PBEsol": 1.16, "RPBE": 1.09, "optB86b-vdW": 1.14}}, "agreement": "r²SCAN, PBEsol, RPBE and optB86b-vdW put it from 1.09 to 1.17 eV, a spread of 7% of r²SCAN's value.", "in r²SCAN": {"guest's nearest atoms' distances, Å": {"C": [2.1, 2.1, 2.1], "Al": [2.63, 2.63, 2.63]}, "guest's moment, μB": 0.0, "relaxation volume, Å³": 1.2, "those distances in the perfect crystal, Å": {"C": [2.01, 2.01, 2.01]}, "guest's distance from the site, Å": 0.11, "largest move of a host atom, Å": 0.03, "strain energy of the fixed cell, eV": 0.0, "atoms around the guest (x y z from it, Å)": "C 1.47 0.85 -1.24; C 0.00 -1.70 -1.24; C -1.47 0.85 -1.24; Al 0.00 1.66 2.04; Al 1.44 -0.83 2.04; Al -1.44 -0.83 2.04; V 1.43 -0.83 -2.34; V 0.00 1.65 -2.34; V -1.44 -0.83 -2.34; V 1.44 2.50 -0.12; V 2.88 0.00 -0.12; V -1.44 2.50 -0.12; V 1.44 -2.50 -0.12; V -2.89 0.00 -0.12; V -1.44 -2.50 -0.12"}}, "on the Al site": {"solution energy, eV": {"against pure Al": {"r²SCAN": 0.66, "PBEsol": 0.69, "RPBE": 0.56, "optB86b-vdW": 0.66}}, "agreement": "r²SCAN, PBEsol, RPBE and optB86b-vdW put it from 0.56 to 0.69 eV, a spread of 20% of r²SCAN's value.", "in r²SCAN": {"guest's nearest atoms' distances, Å": {"V": [2.73, 2.73, 2.73, 2.73, 2.73, 2.73], "Al": [2.79, 2.8, 2.8, 2.8, 2.8, 2.8]}, "guest's moment, μB": 0.0, "relaxation volume, Å³": 0.4, "those distances in the perfect crystal, Å": {"V": [2.72, 2.72, 2.72, 2.72, 2.72, 2.72], "Al": [2.89, 2.89, 2.89, 2.89, 2.89, 2.89]}, "guest's distance from the site, Å": 0.01, "largest move of a host atom, Å": 0.09, "strain energy of the fixed cell, eV": 0.0, "atoms around the guest (x y z from it, Å)": "V 1.42 0.82 2.18; V 1.42 0.82 -2.18; V -0.01 -1.65 2.18; V -1.43 0.82 2.18; V -0.01 -1.65 -2.18; V -1.43 0.82 -2.18; Al 2.79 -0.01 0.00; Al 1.38 2.43 0.00; Al 1.40 -2.42 0.00; Al -1.40 2.43 0.00; Al -1.41 -2.42 0.00; Al -2.80 -0.01 0.00"}}, "on the C site": {"solution energy, eV": {"against pure C": {"r²SCAN": 5.75, "PBEsol": 5.8, "RPBE": 5.33, "optB86b-vdW": 5.62}}, "agreement": "r²SCAN, PBEsol, RPBE and optB86b-vdW put it from 5.33 to 5.80 eV, a spread of 8% of r²SCAN's value.", "in r²SCAN": {"guest's nearest atoms' distances, Å": {"V": [2.18, 2.18, 2.18, 2.77, 2.77, 2.77], "Al": [2.7, 2.7, 2.71]}, "guest's moment, μB": 0.0, "relaxation volume, Å³": 19.5, "those distances in the perfect crystal, Å": {"V": [2.01, 2.01, 2.01, 2.01, 2.01, 2.01]}, "guest's distance from the site, Å": 1.14, "largest move of a host atom, Å": 0.53, "strain energy of the fixed cell, eV": 0.14, "atoms around the guest (x y z from it, Å)": "V -1.88 -1.09 0.10; V 1.89 -1.08 0.10; V 0.01 2.18 0.10; Al 0.01 -1.65 2.14; Al -1.42 0.83 2.14; Al 1.44 0.83 2.14; V 0.01 -1.63 -2.23; V -1.41 0.82 -2.23; V 1.42 0.82 -2.23; C -1.45 -2.53 -1.17; C -2.92 0.01 -1.17; C 1.46 -2.53 -1.17; C -1.46 2.54 -1.17; C 1.48 2.54 -1.17; C 2.94 0.01 -1.17; V 0.01 -3.32 -0.04; V -2.87 1.67 -0.04; V 2.89 1.67 -0.04"}}, "added, as an interstitial": {"solution energy, eV": {"r²SCAN": 2.96, "PBEsol": 3.08, "RPBE": 2.78, "optB86b-vdW": 2.87}, "agreement": "r²SCAN, PBEsol, RPBE and optB86b-vdW put it from 2.78 to 3.08 eV, a spread of 10% of r²SCAN's value.", "in r²SCAN": {"form": "The guest lies off the sites, 0.94 Å from the nearest. Empty or shared site: Al (0.9 Å from the guest). An atom of Al lies off the sites, 2.22 Å from the guest.", "guest's nearest atoms' distances, Å": {"Al": [2.22, 2.3, 2.49, 2.61], "V": [2.46, 2.46, 2.82, 2.82]}, "guest's moment, μB": 0.0, "relaxation volume, Å³": 16.4, "atoms around the guest (x y z from it, Å)": "Al 1.54 -1.61 0.00; Al -1.31 1.89 0.00; V -1.14 -0.01 2.18; V -1.14 -0.01 -2.18; Al 1.85 1.66 0.00; Al -2.46 -0.85 0.00; V 1.80 -0.04 2.17; V 1.80 -0.04 -2.17; V 0.32 2.42 -2.13; V 0.32 2.42 2.13; V 0.34 -2.55 2.13; V 0.34 -2.55 -2.13; C 0.34 0.78 3.29; C 0.34 0.78 -3.29", "strain energy of the fixed cell, eV": 0.1}}}, "run_times": ["r²SCAN relaxation of the perfect supercell, in our DFT code (128 atoms): 65 s on 16 vCPUs (AMD EPYC).", "r²SCAN single points at the full cutoff, on the fine mesh with a search for lower electronic states, and on the coarse mesh, in our DFT code, 8 runs (128 to 129 atoms): 1,022 to 2,628 s each on 16 vCPUs (AMD EPYC, Intel Xeon).", "single points in PBEsol, RPBE, optB86b-vdW, in our DFT code, 5 runs (128 to 129 atoms): 137 to 1,098 s each on 8 vCPUs (AMD EPYC, Intel Xeon).", "relaxations of a reference crystal or molecule in each functional, in our DFT code, 10 runs (1 to 8 atoms): 5 to 43 s each on 8 vCPUs (AMD EPYC).", "a search for single sites' forms with the learned potential PET-OMat-S 1.0, which only proposes structures, 3 runs (128 atoms): 76 to 203 s each on 4 vCPUs (AMD EPYC).", "r²SCAN relaxations of one site, in our DFT code, 3 runs (128 atoms): 276 to 634 s each on 8 vCPUs (AMD EPYC).", "a search for forms and paths with the learned potential PET-OMat-S 1.0, which only proposes structures (129 atoms): 2,045 s on 8 vCPUs (Intel Xeon).", "a stretch of the search for the lowest path, which is many r²SCAN relaxations and elastic bands, in our DFT code, 4 runs (129 atoms): 817 to 3,035 s each on 16 vCPUs (AMD EPYC).", "r²SCAN single points at the full cutoff, on the fine mesh with a search for lower electronic states, and on the coarse mesh, in our DFT code (129 atoms): 1,286 s on 32 vCPUs (AMD EPYC).", "single points in HSE06, in our DFT code (129 atoms): 48 s on one H200."]}